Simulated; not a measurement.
{"formula": "LaY7O12", "space_group": "I2_12_12_1", "property": "pair of antisites", "of": {"defect": "La and Y on each other's sites", "charge": 0}, "method": {"name": "r²SCAN supercell, relaxed in a fixed cell", "program": "dft", "known_error": "It wasn't checked against measurement; in our tests larger cells changed it by up to 0.52 eV, and may change it by more where the two atoms aren't neighbours or leave their sites."}, "notes": ["Two nearby atoms of unlike elements, from among La and Y, were exchanged in a supercell of 80 atoms that repeats every 10.7 Å, and all atoms were relaxed in the fixed cell.", "Only the neutral defect was calculated, though in a crystal with a gap a charged one may cost less.", "An element's sites are numbered in the order in which the structure lists them.", "The remaining notes are on the crystal's structure and ground state.", "The gap in r²SCAN is typically 20 to 30% too narrow, by our tests."], "structure": {"cell": {"a": 10.697, "b": 10.707, "c": 10.721}, "sites": [["La", "4c", 0, 0.25, 0.2214], ["Y", "4a", 0.2852, 0, 0.25], ["Y", "4a", 0.7786, 0, 0.25], ["Y", "4b", 0.25, 0.214, 0], ["Y", "4b", 0.25, 0.7178, 0], ["Y", "4c", 0, 0.25, 0.7172], ["Y", "8d", 0.0025, 0.4989, 0.9955], ["O", "8d", 0.0977, 0.141, 0.869], ["O", "8d", 0.104, 0.3658, 0.3765], ["O", "8d", 0.1289, 0.4001, 0.6432], ["O", "8d", 0.1335, 0.0897, 0.134], ["O", "8d", 0.1394, 0.1305, 0.5988], ["O", "8d", 0.146, 0.3711, 0.0971]], "relaxed_in": "r²SCAN", "starting_structure": "a guess, made by putting other elements into another crystal's structure, and relaxing or resizing it with learned potentials"}, "values": {"energy_to_exchange_two_nearby_atoms_eV": -0.05}, "ground_state": {"method": "r²SCAN", "program": "dft", "energy_above_hull_meV_per_atom": 13, "magnetic_order": "none"}, "notes_on_the_results": {"notes": ["The cheapest pair is La–Y6 (4.05 Å), whose exchange takes −0.05 eV. Since that is below zero, the crystal is lower with some atoms exchanged than in this order.", "The mean distance to the atoms that were nearest to each site goes from 2.40 to 2.29 Å with Y on La's site (6 O) and from 2.29 to 2.41 Å with La on Y6's site (6 O).", "The crystal's gap in r²SCAN is 4.31 eV, and the swap leaves no level deep in it, and no free electrons or holes.", "A learned potential (PET-OMat) gave DFT its first guesses, and found no other low minimum by pushing the atoms around this pair, leaving aside any in which it goes back. Also relaxed: La–Y6 (3.60 Å), 0.01 eV higher; La–Y4 (4.02 Å), 0.01 eV higher; La–Y1 (4.07 Å), 0.01 eV higher; La–Y2 (3.59 Å), 0.05 eV higher; La–Y3 (3.60 Å), 0.05 eV higher; La–Y5 (5.32 Å), 0.10 eV higher; another La–Y5 (5.32 Å), 0.10 eV higher; La–Y5 (5.39 Å), 0.13 eV higher."]}, "run_times": {"this_property": ["The learned potential PET-OMat, relaxations of a supercell with an antisite pair (80 atoms, 9 defect positions): 36 s on 16 vCPUs (AMD EPYC).", "r²SCAN relaxation in a fixed cell, 9 runs (80 atoms, 4 k-points, 4 steps): 11 to 33 s each on 16 vCPUs, summing to 2.8 min.", "r²SCAN single point, 25 runs: from 15 s (80 atoms, 4 k-points, spin-polarised) to 1.8 min (80 atoms, 3×3×3 k-mesh) on 16 vCPUs, summing to 17 min.", "r²SCAN single point (40 atoms, 2×2×2 k-mesh): 9 s on 4 vCPUs (AMD EPYC).", "Together these used 5.5 vCPU-hours.", "Its runs, timed or not, include those on the perfect crystal."]}}